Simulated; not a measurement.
{"film": "amorphous Sn–Zn oxide (Sn:Zn = 1:1)", "defect": "an oxygen vacancy", "series": "Oxygen vacancies in amorphous Sn–Zn oxide (Sn:Zn = 1:1), from site to site", "method": "Plane-wave PAW DFT in our DFT code, at the one k-point (¼, ¼, ¼) and at the film's own fixed lattice. r²SCAN found the structures, with the middle of a smooth cutoff at 330 eV in the searches and then at 540 eV. HSE06, DD-PBE0 and HISS are single points at those structures, at 510 eV. DD-PBE0 has 1/ε∞ = 0.263 of exact exchange, by the film's calculated ε∞, and HISS is a double range-separated hybrid. An even number of electrons was relaxed without spin, and then tested for a lower magnetic state in r²SCAN, but in the hybrids only at saddles with a narrow gap. \"HSE06, relaxed\" is no single point, but has each structure converged again in HSE06. At each charge DFT relaxed starting structures about the site, and for a full shell that stayed there a learned potential proposed more. The lowest form at the site was taken, which needn't be the lowest in the cell. Where hops were searched, it then settled, step by step, into any lower minimum that it reaches with its electrons kept, either over less than 0.2 eV or, if that minimum is no hop away, by a way no higher than its lowest hop. Values are for the settled form unless they say otherwise. A vacancy lies at that O site of the perfect film which is left over when all O are matched to those by the least movement, so it can move while trapped electrons stay on some of the same metals. An ionised one often settles at another site, and its main level then includes that move. Annealing, which wasn't done, would let an ionised one find lower sites and the glass close up further about it, and so raise its levels. Where no other start held two electrons, some moved metals or an O by 1 to 3 Å to make room for them, and how fast such a form arises is unknown. A hop moves an O or H by over 1.5 Å to another site, or changes what an H is bonded to. It keeps any trapped electrons at every minimum and saddle on its way, and in r²SCAN has a barrier back of at least 0.15 eV. Its barrier is r²SCAN's highest saddle over the start, with no zero-point energy or correction for images. Where it has several, those within 0.1 eV of that one were tested too, and some lower ones, as where its prefactor is large. Its rate adds the waiting time over any of them that lengthens the wait by a quarter or more in some method. An untested one may still be the slowest. A rate is along that one way, and counts no time in any minimum but the start. A hop's end may fall further. A single hop may be undone, so these aren't the activation energies of diffusion. Climbing-image nudged elastic bands (NEBs) ran towards the likeliest neighbouring minima. A saddle was sought at each hump, and any that converged was relaxed down both sides, until saddles, or NEBs with no hump, joined the two ends, or a few rounds had run. The lowest hops found are given, with each sort of end in turn. Rates are from harmonic transition-state theory with quantum modes and no thermal expansion, times Skodje and Truhlar's tunnelling factor for a parabolic barrier. A prefactor is one saddle's rate divided by exp(−barrier/kT), so it includes the zero-point energy, which the barrier leaves out. Every method's rate has r²SCAN's prefactor, in which any other mode within 15 cm⁻¹ of zero counts as 15. The modes are the whole cell's, at the lower cutoff. Structures and charges are r²SCAN's. A metal counts as bonded to O and to H within 2.6 and 2.35 Å for Sn and 2.5 and 2.25 Å for Zn. A bond to O is broken or made if it passes that by 0.15 Å on both sides. Coordinates are in Å from the O, the vacant site, the H or the middle of two H.", "film's_making": "The film is modelled by 6 cubic and periodic cells of 155 atoms, with no surface and no hydrogen of their own. They're fully oxidised (Sn at +4, Zn at +2), so no cation dopes them, and they have no carriers. A learned potential cooled each from a melt, at 30 K/ps from 1,900 to 700 K, at no pressure. Its cations began mixed at random, and cells so small can't show whether they would separate. r²SCAN relaxed the cells to zero pressure, though a cube keeps a shear stress, mostly of 1 to 2 GPa, and aged them: it put a vacancy (neutral, and +2) or a proton at each O, or a hydride beside each metal atom, relaxed, undid that and relaxed again, and kept forms that were over 0.04 eV lower with no O–O or metal–metal bond. A wider search can still find lower ones. A sputtered or ALD film isn't made so, and its structure may differ.", "known_errors": "A random sample of defects was repeated, across some tens of amorphous oxides of In or Sn with various other cations. At the same structures, 55 r²SCAN barriers differed in VASP by 0.04 eV (root mean square; 5% of their mean). Against the RPA at the same structures, 227 barriers differed by 14% of their mean in r²SCAN, 8% in HSE06, 7% in DD-PBE0 and 18% in HISS (root mean squares). On average r²SCAN's were 7% lower, and HISS's 7% higher. The following tests are of the same methods in amorphous In–Ga–Zn oxides, and not in this film. At 34 sites r²SCAN's search was repeated with twice the effort and another seed. Of their 50 lowest barriers, 37 stayed within 0.05 eV. The rest moved by a median of 24%, and three several-fold, mostly as the defect began in another form. At the full cutoff and with opposite finite differences, 12 hops' r²SCAN prefactors moved by 0.08 of a decade (root mean square; 20%), but the harmonic approximation itself wasn't tested. Converged again in cells eight times as large, in r²SCAN at the lower cutoff, 61 barriers moved by 0.10 eV (root mean square; 12% of their mean), and most where the defect rearranges the film widely. Nine more had saddles whose filled level lay over r²SCAN's conduction edge or within 0.3 eV of it, and at least four of those ionised. Even with their electrons kept at the defect, the nine fell by 25% on average (17% in HSE06 at those structures), and two by over 75%. ", "lab_check": "Nothing that this method gives for defects in this film has been checked against measurements. Against six measured amorphous oxides with Sn or Mg, HSE06's gaps were on average 31% too narrow, and HISS's and DD-PBE0's 12 and 15% off (root mean squares). What follows is of the same method in oxides of In, Ga and Zn alone. We found no measured barrier or rate that is known to be this defect's, so these values are unchecked. Models of films' anneals and transistors' drift that were built on like calculations have missed their tests against measurements.", "cell": {"atoms": "Sn31 Zn31 O93", "side_Å": 12.39, "film's_density_g/cm³": 6.2}, "site": "cell 6, site 138 (Sn2Zn2), an O that was chosen at random, apart from its cell's others", "charges": [{"charge": "+2", "start": {"vacant_O_site_in_the_perfect_film": {"its_metals_(and_how_many_O_each_has)": "Zn at 1.94 Å (4 O), Sn at 2.16 Å (6 O), Sn at 2.21 Å (6 O), Zn at 2.24 Å (5 O)", "Bader_charge_e": -1.29, "electron's_potential_energy_over_the_mean_at_O_eV": 0.07}}, "search": "21 relaxations at neighbouring places, 55 NEBs and 69 saddles", "hops": [{"hop": "the vacancy moves", "saddles_on_the_way": 2, "at_the_highest": "a rearrangement on the way", "film's_change": {"furthest_move": "O by 1.61 Å", "move_over_0.5_Å": "6 O and 1 Sn", "bonds_broken": "2 Sn–O and 5 Zn–O", "bonds_made": "3 Sn–O and 3 Zn–O"}, "saddle": {"its_unstable_mode_moves_most": "O", "moving_O's_metals": "Zn at 1.83 Å (3 O), Zn at 1.94 Å (5 O), Zn at 2.00 Å (4 O)", "atoms_within_3.5_Å_of_the_moving_O_xyz": "O 0.00 0.00 0.00; Zn -0.91 1.30 0.92; Zn 1.79 -0.64 0.38; Zn -1.42 -0.11 -1.40; O -0.09 -0.91 -2.59; O 0.45 2.69 0.63; O 0.89 -2.12 1.62; O -1.25 1.79 -1.93; Sn 0.67 2.47 -1.53; Zn -0.17 -2.61 -1.58; O 2.46 0.70 1.74; O 2.71 -0.80 -1.39; O -3.03 -0.82 -0.68; Sn -0.96 -2.72 1.89; O -2.56 1.98 1.31", "imaginary_wavenumber_cm⁻¹": 104}, "end": {"metals_about_the_emptied_site": "SnZn3"}, "end_over_the_start_eV": {"r²SCAN": -0.59, "HSE06": -0.71, "DD-PBE0": -0.71, "HISS": -0.82, "HSE06, relaxed": -0.71}, "barrier_eV": {"r²SCAN": 0.28, "HSE06": 0.22, "DD-PBE0": 0.21, "HISS": 0.14, "HSE06, relaxed": 0.22}, "barrier's_range_across_methods": {"eV": 0.14, "percent_of_their_mean": 65}, "zero-point_change_eV": 0.03, "rates": {"100 °C": {"prefactor_THz": 0.89, "log10_of_the_rate_per_second": {"r²SCAN": 8.2, "HSE06": 9.0, "DD-PBE0": 9.1, "HISS": 10.1, "HSE06, relaxed": 9.0}, "range_in_decades": 1.9}, "250 °C": {"prefactor_THz": 1.0, "log10_of_the_rate_per_second": {"r²SCAN": 9.3, "HSE06": 9.9, "DD-PBE0": 10.0, "HISS": 10.7, "HSE06, relaxed": 9.9}, "range_in_decades": 1.3}, "400 °C": {"prefactor_THz": 1.1, "log10_of_the_rate_per_second": {"r²SCAN": 10.0, "HSE06": 10.4, "DD-PBE0": 10.5, "HISS": 11.0, "HSE06, relaxed": 10.4}, "range_in_decades": 1.0}}}, {"hop": "the vacancy moves", "saddles_on_the_way": 3, "film's_change": {"furthest_move": "O by 2.67 Å", "move_over_0.5_Å": "8 O, 3 Zn and 1 Sn", "bonds_broken": "1 Sn–O and 6 Zn–O", "bonds_made": "2 Sn–O and 4 Zn–O"}, "saddle": {"its_unstable_mode_moves_most": "O", "moving_O's_metals": "Zn at 1.82 Å (3 O), Sn at 1.93 Å (5 O)", "atoms_within_3.5_Å_of_the_moving_O_xyz": "O 0.00 0.00 0.00; Zn 1.80 -0.15 -0.21; Sn -0.96 -0.27 1.66; Zn -1.69 2.21 -0.96; O -1.05 1.67 2.31; O -0.68 -2.18 -2.03; O -2.86 -0.26 1.04; O 2.74 1.50 -0.49; O 0.48 -0.49 3.12; Zn 0.86 -1.38 -2.80; O 2.67 -0.84 -1.78; O -2.88 0.57 -1.74; O 0.92 0.51 -3.31; Zn -2.05 -1.01 -2.63", "imaginary_wavenumber_cm⁻¹": 62}, "end": {"metals_about_the_emptied_site": "SnZn2"}, "end_over_the_start_eV": {"r²SCAN": -1.0, "HSE06": -1.03, "DD-PBE0": -1.03, "HISS": -1.12, "HSE06, relaxed": -1.01}, "barrier_eV": {"r²SCAN": 0.3, "HSE06": 0.11, "DD-PBE0": 0.1, "HISS": -0.03, "HSE06, relaxed": 0.1}, "barrier's_range_across_methods": {"eV": 0.33, "percent_of_their_mean": 286}, "zero-point_change_eV": 0.05, "other_saddles_that_slow_it": [{"over_r²SCAN's_highest_eV": {"r²SCAN": -0.02, "HSE06": 0.11, "DD-PBE0": 0.11, "HISS": 0.17}, "imaginary_wavenumber_cm⁻¹": 104, "zero-point_change_eV": 0.03, "prefactor_THz": {"100 °C": 0.89, "250 °C": 1.0, "400 °C": 1.1}}, {"over_r²SCAN's_highest_eV": {"r²SCAN": -0.12, "HSE06": -0.1, "DD-PBE0": -0.1, "HISS": -0.08}, "imaginary_wavenumber_cm⁻¹": 37, "zero-point_change_eV": 0.04, "prefactor_THz": {"100 °C": 0.43, "250 °C": 0.52, "400 °C": 0.56}}], "rates": {"100 °C": {"prefactor_THz": 0.69, "log10_of_the_rate_per_second": {"r²SCAN": 7.6, "HSE06": 9.0, "DD-PBE0": 9.1, "HISS": 10.1, "HSE06, relaxed": 9.0}, "range_in_decades": 2.5}, "250 °C": {"prefactor_THz": 0.88, "log10_of_the_rate_per_second": {"r²SCAN": 8.8, "HSE06": 9.9, "DD-PBE0": 9.9, "HISS": 10.7, "HSE06, relaxed": 9.9}, "range_in_decades": 1.8}, "400 °C": {"prefactor_THz": 0.97, "log10_of_the_rate_per_second": {"r²SCAN": 9.5, "HSE06": 10.3, "DD-PBE0": 10.4, "HISS": 11.0, "HSE06, relaxed": 10.3}, "range_in_decades": 1.5}}, "notes": ["Its rates count the other saddles given too, while the barrier and the prefactor beside them are those of r²SCAN's highest alone. A height over it is from single points at both saddles, as the search left them, with spin tested only at a narrow gap. Relaxed HSE06 takes HSE06's."]}, {"hop": "the vacancy moves", "saddles_on_the_way": 1, "film's_change": {"furthest_move": "O by 1.95 Å", "move_over_0.5_Å": "5 O, 3 Zn and 1 Sn", "bonds_broken": "2 Sn–O and 6 Zn–O", "bonds_made": "2 Sn–O and 7 Zn–O"}, "saddle": {"its_unstable_mode_moves_most": "O", "moving_O's_metals": "Zn at 1.90 Å (3 O), Sn at 1.98 Å (5 O), Sn at 2.34 Å (7 O)", "atoms_within_3.5_Å_of_the_moving_O_xyz": "O 0.00 0.00 0.00; Zn -1.61 -0.95 0.35; Sn 0.14 0.61 -1.88; Sn 2.04 0.66 0.93; O 1.91 1.29 -0.99; Zn -0.68 2.46 0.74; O 0.68 1.68 1.98; O 1.85 -1.25 1.53; Zn 1.02 -2.55 0.24; O -1.84 -0.12 -2.22; O -1.05 -2.73 0.19; O -0.67 2.38 -2.03; O -3.05 0.04 0.94", "imaginary_wavenumber_cm⁻¹": 129}, "end": {"metals_about_the_emptied_site": "SnZn2"}, "end_over_the_start_eV": {"r²SCAN": -1.52, "HSE06": -1.59, "DD-PBE0": -1.59, "HISS": -1.6, "HSE06, relaxed": -1.58}, "barrier_eV": {"r²SCAN": 0.54, "HSE06": 0.51, "DD-PBE0": 0.5, "HISS": 0.47, "HSE06, relaxed": 0.51}, "barrier's_range_across_methods": {"eV": 0.07, "percent_of_their_mean": 13}, "zero-point_change_eV": 0.01, "rates": {"100 °C": {"prefactor_THz": 5.6, "log10_of_the_rate_per_second": {"r²SCAN": 5.5, "HSE06": 5.9, "DD-PBE0": 5.9, "HISS": 6.4, "HSE06, relaxed": 5.9}, "range_in_decades": 0.9}, "250 °C": {"prefactor_THz": 6.5, "log10_of_the_rate_per_second": {"r²SCAN": 7.6, "HSE06": 7.9, "DD-PBE0": 8.0, "HISS": 8.3, "HSE06, relaxed": 7.9}, "range_in_decades": 0.7}, "400 °C": {"prefactor_THz": 7.0, "log10_of_the_rate_per_second": {"r²SCAN": 8.8, "HSE06": 9.0, "DD-PBE0": 9.1, "HISS": 9.3, "HSE06, relaxed": 9.0}, "range_in_decades": 0.5}}}]}, {"charge": "0", "start": {"vacant_O_site_in_the_perfect_film": {"its_metals_(and_how_many_O_each_has)": "Zn at 1.94 Å (4 O), Sn at 2.16 Å (6 O), Sn at 2.21 Å (6 O), Zn at 2.24 Å (5 O)", "Bader_charge_e": -1.29, "electron's_potential_energy_over_the_mean_at_O_eV": 0.07}, "trapped_electrons": {"of_the_highest_filled_level": "Zn with 3 O has 16% (and gains 0.38 e), Sn with 5 O has 12% (and gains 0.49 e)", "closest_of_those_metals": "Zn–Sn at 2.74 Å, against 2.93 in the perfect film"}}, "search": "14 relaxations at neighbouring places, 13 NEBs and 12 saddles", "ionising": "It can give electrons to the conduction band. In r²SCAN the lowest such way found has its top 0.00 eV over the start. That is only an upper bound, and has no rate, since the band lies well over its true edge at this k-point.", "hops": "None with a converged saddle and its electrons trapped all the way was found within about 3.5 eV, which doesn't show that there is none.", "notes": ["The search went on past any minimum in which its electrons stayed on the same two metals, or in the same lone pair of a Sn, Sb or Ge, and counted that as its own site."]}], "note_on_the_runs": "A run of rough relaxations has up to four, with the time of all and the steps of the longest.", "run_times": ["rough r²SCAN relaxations of a search, in our DFT code, 11 runs (154 atoms): 104 to 926 s each on 4 vCPUs (AMD EPYC, Intel Xeon).", "rough r²SCAN bands, with their saddles and descents, in our DFT code, 68 runs (154 atoms): 173 to 5,134 s each on 4 vCPUs (AMD EPYC, Intel Xeon).", "r²SCAN saddle search and single point, in our DFT code, 3 runs (154 atoms): 353 to 516 s each on 8 vCPUs (Intel Xeon).", "single points in HSE06, DD-PBE0, HISS, with the search for lower states, in our DFT code, 6 runs (154 atoms): 37 to 54 s each on one H100.", "HSE06 saddle search and single point, in our DFT code, 3 runs (154 atoms): 27 to 37 s each on one H100.", "r²SCAN relaxation and single point, in our DFT code, 4 runs (154 atoms): 149 to 499 s each on 8 vCPUs (AMD EPYC, Intel Xeon).", "HSE06 relaxation and single point, in our DFT code, 3 runs (154 atoms): 19 to 25 s each on one H100.", "the whole cell's rough r²SCAN force constants, by finite differences, in our DFT code, 6 runs (154 atoms): 139 to 170 s each on one H100.", "single points in r²SCAN, HSE06, DD-PBE0, HISS, with the search for lower states, in our DFT code, 4 runs (154 atoms): 39 to 56 s each on one H100."]}